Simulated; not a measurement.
{"title": "Ordered monolayers of R–SH (R = phenyl) on bare anatase TiO₂(101)", "method": "Plane-wave PAW DFT in VASP 6.6.1, at 0 K with no vibrations. rev-vdW-DF2 relaxed the structures, and r²SCAN+rVV10, optB88-vdW and BEEF-vdW are single points on those. The three vdW-DFs use VASP's recommended PAW datasets at 500 eV, and r²SCAN+rVV10 harder ones at 600 eV. The single points have real-space projectors, a dipole correction and on a metal a finer mesh of k-points than the relaxations. Smearing is Gaussian, of 0.15 eV on a metal and otherwise 0.03, and energies are extrapolated to none. At each density, rigid molecules with extended chains were packed from random starts, the learned potential PET-MAD-S with D3 relaxed and varied the best of those, and DFT relaxed the lowest few. The free molecule is the lowest of up to four conformers, with its chain extended. A second search on the potential began from the lowest arrangements of the heads and their protons that it had found with ethyl tails.", "known_errors": "This kind of calculation missed our marks against measured monolayers, each of which was compared at its measured density, or else at the one with the lowest energy per molecule. For 33 layers the change of work function was off by 0.5 to 0.6 eV (69 to 87%, by the functional), mostly too negative, which is about as poor as guessing one value. Only 8 of those were measured from a clean face, and there rev-vdW-DF2 was off by 0.4 eV (56%). The tilts of 22 were off by 23° (109%), mostly too large. The thicknesses of 13 were off by 18%, and the densities of 18 by 19%, both mostly too small. The energies are unchecked. A second, harder search of 55 random layers found a packing over 0.1 eV lower for 3 of them, by up to 0.3 eV (16%). It moved their changes of work function, which depend strongly on the packing, by about 0.14 eV (12%) on average, and by up to 1.6 eV. Finer k-points moved 16 layers' energies by at most 0.02 eV (0.3% on average). The layer is a perfect crystal with at most three molecules in its cell, on a flat face. So small a cell can space the heads unevenly, which overstates a layer's crowding. A real layer has disordered chains, domains and pinholes, and may rebuild the face, as thiolates do on Cu, Ag and Au by binding adatoms. The search started from the stated form of the head, with acidic protons free to move, so another form may be lower. No barrier to forming the layer, or to its falling apart, was calculated. The energies leave out the entropy that a gas loses on binding, and any solvent, so they don't by themselves say which density forms. ", "face": {"name": "bare anatase TiO₂(101)", "made": "The slab was cut from the bulk crystal, with 4 corrugated layers, of which the lowest is held. Its back is bare and relaxed. It keeps the lattice constants of r²SCAN+rVV10, and was relaxed again in each layer's own cell."}, "molecule": {"formula": "C₆H₆S", "smiles": "Sc1ccccc1", "R": "phenyl"}, "equation": "R–SH → RS* + H*", "notation": "* marks what is on the face, and a negative energy is downhill from the clean face and the gas. The H* is on one of the face's anions. A tilt is from the face's normal, and the thickness runs from the clean face's highest atom to each molecule's highest, both other than H, and is averaged over the cell's molecules. The change of work function is that of the vacuum level over the face, against that under the slab. It leaves out band bending.", "layers": [{"molecules_per_nm²": 5.17, "area_per_molecule_Å²": 19.3, "molecules_in_the_cell": 2, "k_points": "3×3", "energy_of_the_equation_per_molecule_eV": {"rev-vdW-DF2": -0.74, "r²SCAN+rVV10": -0.88, "optB88-vdW": -0.96, "BEEF-vdW": -0.27}, "energy_per_area_in_rev-vdW-DF2_eV_per_nm²": -3.8, "change_of_work_function_eV": {"rev-vdW-DF2": -1.34, "r²SCAN+rVV10": -1.31, "optB88-vdW": -1.35, "BEEF-vdW": -1.29}, "tilt_of_each_tail_degrees": [44, 11], "thickness_Å": 5.9, "each_molecule's_bonds_to_the_face_Å": ["S–Ti 2.38", "none"], "packings_relaxed_with_the_potential": 365, "DFT's_other_packings_above_it_eV_per_molecule": [0.06, 0.12, 0.14, 0.19], "notes_on_the_results": {"doubts": ["Not every molecule has a bond to the face, going by distances.", "Protons moved as it relaxed. In each cell the molecules have given 1 to the face, where by the equation they give 2. The values are of the relaxed structure."]}}, {"molecules_per_nm²": 3.45, "area_per_molecule_Å²": 29.0, "molecules_in_the_cell": 2, "k_points": "2×3", "energy_of_the_equation_per_molecule_eV": {"rev-vdW-DF2": -0.96, "r²SCAN+rVV10": -1.11, "optB88-vdW": -1.17, "BEEF-vdW": -0.52}, "energy_per_area_in_rev-vdW-DF2_eV_per_nm²": -3.3, "change_of_work_function_eV": {"rev-vdW-DF2": -0.5, "r²SCAN+rVV10": -0.38, "optB88-vdW": -0.51, "BEEF-vdW": -0.43}, "tilt_of_each_tail_degrees": [35, 68], "thickness_Å": 4.4, "each_molecule's_bonds_to_the_face_Å": ["S–Ti 2.43", "S–Ti 2.42"], "packings_relaxed_with_the_potential": 348, "DFT's_other_packings_above_it_eV_per_molecule": [0.08, 0.12]}, {"molecules_per_nm²": 2.58, "area_per_molecule_Å²": 38.7, "molecules_in_the_cell": 1, "k_points": "3×3", "energy_of_the_equation_per_molecule_eV": {"rev-vdW-DF2": -1.21, "r²SCAN+rVV10": -1.36, "optB88-vdW": -1.44, "BEEF-vdW": -0.79}, "energy_per_area_in_rev-vdW-DF2_eV_per_nm²": -3.1, "change_of_work_function_eV": {"rev-vdW-DF2": -1.09, "r²SCAN+rVV10": -1.1, "optB88-vdW": -1.1, "BEEF-vdW": -1.08}, "tilt_of_each_tail_degrees": [72], "thickness_Å": 3.5, "each_molecule's_bonds_to_the_face_Å": ["S–Ti 2.79"], "packings_relaxed_with_the_potential": 161, "DFT's_other_packings_above_it_eV_per_molecule": [0.1, 0.15], "doubts": ["Some of these results are doubtful; see the notes after them."], "notes_on_the_results": {"doubts": ["Protons moved as it relaxed. In each cell the molecules have given none to the face, where by the equation they give 1. The values are of the relaxed structure."]}}], "between_the_densities": {"molecules_per_nm²_with_the_lowest_energy_per_molecule": {"rev-vdW-DF2": 2.58, "r²SCAN+rVV10": 2.58, "optB88-vdW": 2.58, "BEEF-vdW": 2.58}, "one_density_is_within_0.05_eV_of_the_lowest_in_every_method": true, "energy_of_each_added_molecule_eV": {"from 2.58 to 3.45 per nm²": {"rev-vdW-DF2": -0.2, "r²SCAN+rVV10": -0.4, "optB88-vdW": -0.3, "BEEF-vdW": 0.3}, "from 3.45 to 5.17 per nm²": {"rev-vdW-DF2": -0.3, "r²SCAN+rVV10": -0.4, "optB88-vdW": -0.5, "BEEF-vdW": 0.2}}, "note": "An added molecule's energy is a small difference between two layers, which magnifies their errors several times."}, "structure_of_one_layer": {"molecules_per_nm²": 3.45, "cell_Å": [[-9.438, 5.124, 0.0], [-1.888, -5.124, 0.0], [0.0, 0.0, 36.0]], "atoms_Å": ["O -1.89 -3.60 1.00 held", "Ti -1.89 -2.00 1.88 held", "O -9.44 3.63 1.66 held", "O -1.89 -0.04 2.40 held", "Ti -1.89 -4.78 2.41 held", "O -1.89 -2.95 3.38 held", "O -9.44 5.04 4.47", "Ti -1.89 -3.45 5.32", "O -9.44 2.07 5.39", "O -1.89 -1.56 5.98", "Ti -9.43 3.93 6.03", "O -1.90 -4.49 6.88", "O -9.44 3.55 8.01", "Ti -1.90 -4.86 8.80", "O -9.44 0.62 8.91", "O -1.88 -3.03 9.55", "Ti -9.41 2.47 9.55", "O -9.43 4.29 10.39", "O -9.36 2.10 11.56", "Ti -9.49 4.02 12.27", "O -1.92 -0.75 12.38", "O -1.89 -4.45 13.07", "Ti -9.44 1.10 13.06", "O -9.64 2.84 13.94", "O -3.78 1.53 1.00 held", "Ti -5.66 -2.00 1.88 held", "O -3.78 -1.50 1.66 held", "O -5.66 -0.04 2.40 held", "Ti -3.78 0.34 2.41 held", "O -5.66 -2.95 3.38 held", "O -3.78 -0.09 4.49", "Ti -3.78 1.65 5.32", "O -3.78 -3.06 5.40", "O -5.66 -1.56 5.99", "Ti -3.78 -1.20 6.08", "O -3.78 0.63 6.89", "O -3.76 -1.57 8.05", "Ti -3.80 0.24 8.80", "O -1.89 0.62 8.95", "O -5.67 -3.02 9.56", "Ti -3.79 -2.65 9.69", "O -3.84 -0.79 10.42", "O -3.75 -2.96 11.63", "Ti -3.85 -1.12 12.30", "O -5.71 -0.79 12.54", "O -3.78 0.68 13.20", "Ti -1.94 1.05 13.28", "O -3.77 -2.22 13.99", "O -7.55 1.53 1.00 held", "Ti -7.55 3.12 1.88 held", "O -7.55 -1.50 1.66 held", "O -9.44 -0.04 2.40 held", "Ti -7.55 0.34 2.41 held", "O -7.55 2.17 3.38 held", "O -7.55 -0.09 4.49", "Ti -7.54 1.63 5.33", "O -5.66 2.07 5.40", "O -7.55 3.57 5.99", "Ti -7.55 -1.19 6.11", "O -7.55 0.63 6.90", "O -7.54 -1.58 8.06", "Ti -7.53 0.17 8.86", "O -5.67 0.62 8.95", "O -7.54 2.11 9.53", "Ti -5.67 2.47 9.76", "O -7.57 -0.82 10.47", "O -5.68 2.08 11.65", "Ti -7.56 -1.28 12.48", "O -9.46 -0.80 12.50", "O -7.62 0.66 13.32", "Ti -5.73 1.08 13.47", "O -5.72 2.82 14.03", "S -5.53 -0.08 15.59", "C -5.01 0.90 16.97", "C -5.37 2.25 17.11", "C -4.99 2.96 18.25", "C -4.24 2.34 19.26", "C -3.89 0.99 19.12", "C -4.27 0.28 17.99", "H -5.93 2.75 16.32", "H -5.26 4.02 18.35", "H -3.94 2.90 20.15", "H -3.31 0.49 19.90", "H -4.00 -0.77 17.88", "S -3.61 -4.99 15.51", "C -2.05 -4.37 16.10", "C -2.04 -3.21 16.89", "C -0.84 -2.71 17.40", "C 0.37 -3.36 17.13", "C 0.37 -4.52 16.35", "C -0.83 -5.02 15.83", "H -2.99 -2.71 17.11", "H -0.86 -1.80 18.01", "H 1.30 -2.97 17.53", "H 1.31 -5.03 16.14", "H -0.81 -5.96 15.27", "H -4.19 -1.81 14.80", "H -10.26 3.22 14.62"]}, "run_times": ["rev-vdW-DF2 relaxation of a molecule in VASP, with the learned potential PET-MAD-S choosing the steps (13 atoms): 258 s on 32 vCPUs (AMD EPYC).", "single points of a molecule in VASP, in rev-vdW-DF2, optB88-vdW, BEEF-vdW (13 atoms): 193 s on 32 vCPUs (AMD EPYC).", "single points of a molecule in VASP, in r²SCAN+rVV10 (13 atoms): 223 s on 32 vCPUs (AMD EPYC).", "search over packings with the learned potential PET-MAD-S and D3, 12 runs (66 to 98 atoms): 519 to 994 s each on 32 vCPUs (AMD EPYC, Intel Xeon).", "rev-vdW-DF2 relaxation in VASP, with the learned potential PET-MAD-S choosing the steps, 14 runs (61 to 98 atoms): 409 to 2,059 s each on 32 vCPUs (AMD EPYC, Intel Xeon).", "rev-vdW-DF2 relaxation in VASP, with the learned potential PET-MAD-S choosing the steps, 3 runs (48 atoms): 684 to 964 s each on 16 vCPUs (AMD EPYC).", "single points in VASP, in rev-vdW-DF2, optB88-vdW, BEEF-vdW, 4 runs (61 to 98 atoms): 504 to 720 s each on 32 vCPUs (AMD EPYC).", "single points in VASP, in r²SCAN+rVV10, 5 runs (48 to 98 atoms): 974 to 1,668 s each on 32 vCPUs (AMD EPYC, Intel Xeon).", "single points in VASP, in rev-vdW-DF2, with spin, 3 runs (61 to 98 atoms): 426 to 646 s each on 32 vCPUs (AMD EPYC, Intel Xeon).", "single points in VASP, in rev-vdW-DF2, optB88-vdW, BEEF-vdW (48 atoms): 740 s on 16 vCPUs (AMD EPYC).", "search over packings with the learned potential PET-MAD-S and D3, 6 runs (57 to 61 atoms): 219 to 330 s each on 16 vCPUs (AMD EPYC, Intel Xeon)."]}